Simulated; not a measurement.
{"material": "Fm-3m ZrO₂(111) on Fm-3m Mg₂Sn(111)", "family": "junctions of semiconductors and insulators", "design": {"substrate": "Mg2Sn", "film": "ZrO2 Fm-3m", "fit": 1}, "method": "One abrupt interface between two stoichiometric slabs in vacuum, at 0 K, with the film strained to the substrate. Indices are on the axes of each space group's standard setting. Each crystal was relaxed beforehand in r²SCAN+rVV10 in VASP. The learned potential PET-MAD ranked its faces and endings, and with D3 chose the arrangement, and but for magnetic metals and some other magnets set the film's thinning and inner displacements and each slab's far face, which DFT holds as they are. r²SCAN+rVV10 in our DFT code (PAW, 480 eV, dipole correction) relaxed up to 6 Å on each side of the interface, and the same atoms of each slab alone, for up to three pairs of endings. The values are those of the pair with the highest work of separation less the cost of its two cuts, which is the potential's less what the bare slabs gain in DFT. Band edges are those of the unstrained bulk crystals in HSE06, plus any spin–orbit shift from r²SCAN in VASP, lined up by the atoms' potentials in each slab's middle, and followed to the interface along any field there.", "check_against_measurements": {"summary": "The valence offsets were compared with published measurements on 103 pairs, whatever face was measured, and the conduction offsets on 40, many of them derived from measured gaps. They were 0.91 and 0.93 eV off (root mean square). Half of the valence offsets were within 0.38 eV, but 19 missed by over 1 eV, and the worst by 3.9 eV. Sorted afterwards, those with a face that is said to be made neutral by a partly filled plane, or with a warning of a field, did no better than predicting no change, and those with a gap of over 6 eV were about 1.2 eV off. The work and the dipole are unchecked. About a fifth of the library was added after this comparison: most of its magnets, ordered alloys and semimetals, every crystal of over 24 atoms, and those with Pr, Nd or a noble gas.", "properties": {"valence offset": {"bar": "missed, with a mean error in a change of 0.92 eV, against a bar of 0.35 and 1.76 for predicting no change", "least_change_taken_as_resolved": "0.95 eV"}, "conduction offset": {"bar": "missed, with a mean error in a change of 0.70 eV, against a bar of 0.35 and 1.42 for predicting no change", "least_change_taken_as_resolved": "0.95 eV"}}}, "known_limit": "Our DFT code often warns that a k-mesh, which is shifted off Γ, lacks the crystal's symmetry. For 107 bulk crystals with that warning, the HSE06 gaps were within 0.1 eV of VASP's. Its effect on the slabs is untested.", "warnings": ["Nothing tests how far the two crystals would react in time, or whether this interface could be grown. Other faces, endings or oxygen contents can give very different values."], "caution": "Some of these results are doubtful; see the notes after them.", "substrate": {"formula": "Mg2Sn", "space_group": "Fm-3m", "lattice_lengths_A": [6.737, 6.737, 6.737], "face": "(111)", "cells_in_the_ending": 1, "outer_planes_before_relaxing": "Mg, Sn at 1.0 Å, Mg at 1.9 Å", "on_the_relaxed_bare_face": "each element's outermost atom lies at a depth of 0.0 Å for Mg and 0.6 Å for Sn", "hse06_gap_eV": 0.04, "r2scan_rvv10_gap_without_spin_orbit_coupling_eV": 0.2, "spin_orbit_coupling_included": true, "bare_ionisation_energy_eV": 3.21, "bare_electron_affinity_eV": 3.17}, "film": {"formula": "ZrO2", "space_group": "Fm-3m", "lattice_lengths_A": [5.081, 5.081, 5.081], "face": "(111)", "cells_in_the_ending": 1, "outer_planes_before_relaxing": "O, Zr at 0.7 Å, O at 1.5 Å, O at 2.9 Å", "on_the_relaxed_bare_face": "each element's outermost atom lies at a depth of 0.0 Å for O and 0.8 Å for Zr", "note": "The lattice lengths are the unstrained crystal's, and the bare levels the strained film's.", "hse06_gap_eV": 5.0, "r2scan_rvv10_gap_without_spin_orbit_coupling_eV": 3.89, "spin_orbit_coupling_included": true, "bare_ionisation_energy_eV": 7.86, "bare_electron_affinity_eV": 2.87}, "fit": "7 cells of ZrO₂(111) on 4 of Mg₂Sn(111), with [12-3] along [10-1], in 78.6 Å² and 219 atoms; the film is strained by +0.2% and +0.2% in the plane and −0.1% along its normal", "values": {"valence_offset_eV": -4.77, "conduction_offset_eV": 0.18, "work_of_separation_J_per_m2": 0.75, "shortest_distance_across_A": 2.0, "interface_dipole_eV": -0.12, "alignment": "straddling (type I), with the lower conduction edge in Mg₂Sn and the higher valence edge in Mg₂Sn"}, "standard_errors": {"valence_offset_eV": 0.2, "conduction_offset_eV": 0.2, "interface_dipole_eV": 0.2}, "definitions": {"valence_offset_eV": "The film's valence edge less the substrate's.", "conduction_offset_eV": "The film's conduction edge less the substrate's.", "work_of_separation_J_per_m2": "The energy to part the interface into two relaxed slabs, with the film still strained.", "shortest_distance_across_A": "The shortest distance between an atom of the substrate and one of the film.", "interface_dipole_eV": "How far joining raises the film's levels against the substrate's, from where a common vacuum level puts them.", "standard_errors": "Rough allowances for tied endings, a field in a slab, charge in r²SCAN's bands or a semimetal's gap on the k-mesh. They aren't statistical, and leave out the method's own error."}, "search": ["the learned potential PET-MAD, with D3's dispersion, relaxed 32 placings, and has a work of separation of 1.04 J/m² for this one", "Mg₂Sn ends, before relaxing and in one cell of its face, in Mg, Sn at 1.0 Å, Mg at 1.9 Å", "ZrO₂ ends, before relaxing and in one cell of its face, in O, Zr at 0.7 Å, O at 1.5 Å, O at 2.9 Å"], "other_endings": [], "bonding": "shortest distance across 2.00 Å (O–Mg, the film's atom first); contacts within 1.17 times their covalent radii and 0.7 Å of both atoms' shortest: O–Mg 5.1 per nm² at 2.00–2.05 Å, Zr–Sn 1.3 per nm² at 3.30 Å", "structure": {"cell_A": [[9.528, 0.0, 0.0], [-4.764, 8.252, 0.0], [0.0, 0.0, 56.0]], "symbols": "Mg Sn Mg Mg Sn Mg Mg Sn Mg Mg Sn Mg Mg Sn Mg Mg Sn Mg Mg Sn Mg Mg Sn Mg Mg Sn Mg Mg Sn Mg Mg Sn Mg Mg Sn Mg Mg Sn Mg Mg Sn Mg Mg Sn Mg Mg Sn Mg Mg Sn Mg Mg Sn Mg Mg Sn Mg Mg Sn Mg Mg Sn Mg Mg Sn Mg Mg Sn Mg Mg Sn Mg O Zr O O Zr O O Zr O O Zr O O Zr O O Zr O O Zr O O Zr O O Zr O O Zr O O Zr O O Zr O O Zr O O Zr O O Zr O O Zr O O Zr O O Zr O O Zr O O Zr O O Zr O O Zr O O Zr O O Zr O O Zr O O Zr O O Zr O O Zr O O Zr O O Zr O O Zr O O Zr O O Zr O O Zr O O Zr O O Zr O O Zr O O Zr O O Zr O O Zr O O Zr O O Zr O O Zr O O Zr O O Zr O O Zr O O Zr O O Zr O O Zr O", "substrate_atoms": 72, "positions_from_the_learned_potential_A": [[-4.76, 8.25, 6.74], [2.38, 1.37, 7.39], [0.0, 2.75, 8.48], [2.39, 1.37, 10.36], [0.0, 2.75, 11.37], [0.0, 0.0, 12.34], [0.0, 2.75, 14.28], [0.0, 0.0, 15.26], [2.38, 1.38, 16.23], [0.0, 0.0, 18.17], [2.38, 1.38, 19.15], [0.0, 2.75, 20.12], [2.38, 1.38, 22.06], [-0.0, 2.75, 23.04], [0.01, 0.01, 24.0], [0.04, 2.84, 25.97], [0.06, 0.09, 26.81], [2.22, 1.53, 27.96], [-2.38, 4.13, 6.74], [-0.0, 5.5, 7.39], [-2.38, 6.87, 8.48], [0.0, 5.5, 10.36], [-2.38, 6.88, 11.37], [-2.38, 4.13, 12.34], [-2.38, 6.88, 14.28], [-2.38, 4.13, 15.26], [0.0, 5.5, 16.23], [-2.38, 4.13, 18.17], [0.0, 5.5, 19.15], [-2.38, 6.88, 20.12], [0.0, 5.5, 22.06], [-2.38, 6.88, 23.04], [7.12, 4.09, 24.11], [-2.31, 6.85, 25.95], [7.09, 3.99, 26.99], [-0.11, 5.36, 27.93], [0.0, 8.25, 6.74], [7.15, 1.37, 7.39], [4.77, 2.75, 8.48], [7.15, 1.37, 10.36], [4.76, 2.75, 11.37], [4.76, -0.0, 12.34], [4.76, 2.75, 14.28], [4.76, -0.0, 15.26], [7.15, 1.38, 16.23], [4.76, -0.0, 18.17], [7.15, 1.38, 19.15], [4.76, 2.75, 20.12], [7.15, 1.38, 22.06], [4.76, 2.75, 23.04], [4.78, 0.01, 24.13], [4.72, 2.71, 26.07], [-0.05, 8.22, 27.05], [7.23, 1.11, 27.98], [2.38, 4.13, 6.74], [4.76, 5.5, 7.39], [2.38, 6.87, 8.48], [4.77, 5.5, 10.36], [2.38, 6.88, 11.37], [2.38, 4.13, 12.34], [2.38, 6.88, 14.28], [2.38, 4.13, 15.26], [4.76, 5.5, 16.23], [2.38, 4.13, 18.17], [4.76, 5.5, 19.15], [2.38, 6.88, 20.12], [4.76, 5.5, 22.06], [2.38, 6.88, 23.04], [2.4, 4.13, 24.13], [2.39, 6.88, 26.01], [2.46, 4.23, 27.04], [5.15, 5.87, 27.99], [5.78, 1.11, 49.26], [7.14, 2.68, 48.47], [5.1, 3.07, 47.74], [7.14, 2.68, 46.33], [5.1, 3.07, 45.59], [5.78, 1.11, 44.86], [5.1, 3.08, 43.39], [5.78, 1.11, 42.66], [7.14, 2.68, 41.93], [5.78, 1.11, 40.46], [7.14, 2.68, 39.73], [5.1, 3.08, 39.0], [7.14, 2.68, 37.53], [5.1, 3.08, 36.8], [5.78, 1.11, 36.07], [5.09, 3.06, 34.51], [5.78, 1.09, 33.94], [7.24, 2.69, 33.11], [5.82, 1.14, 31.79], [7.0, 2.58, 31.01], [5.03, 3.04, 30.26], [3.06, 3.47, 49.26], [4.42, 5.03, 48.47], [2.38, 5.43, 47.74], [4.42, 5.04, 46.33], [2.37, 5.43, 45.59], [3.06, 3.47, 44.86], [2.38, 5.43, 43.39], [3.06, 3.47, 42.66], [4.42, 5.04, 41.93], [3.06, 3.47, 40.46], [4.42, 5.04, 39.73], [2.38, 5.43, 39.0], [4.42, 5.04, 37.53], [2.38, 5.43, 36.8], [3.06, 3.47, 36.07], [2.4, 5.4, 34.52], [3.03, 3.44, 33.88], [4.47, 5.04, 33.05], [2.97, 3.44, 31.68], [4.38, 5.0, 31.0], [2.41, 5.52, 30.29], [-2.38, 8.18, 49.26], [3.74, 1.5, 48.47], [1.7, 1.9, 47.74], [3.74, 1.5, 46.33], [1.69, 1.9, 45.59], [-2.39, 8.18, 44.86], [1.7, 1.9, 43.39], [-2.39, 8.18, 42.66], [3.74, 1.5, 41.93], [-2.39, 8.18, 40.46], [3.74, 1.5, 39.73], [1.7, 1.9, 39.0], [3.74, 1.5, 37.53], [1.7, 1.9, 36.8], [-2.39, 8.18, 36.07], [1.72, 1.9, 34.61], [-2.42, 8.18, 33.9], [3.67, 1.43, 33.06], [-2.55, 8.03, 31.59], [3.75, 1.48, 30.98], [1.92, 1.72, 29.94], [0.34, 5.83, 49.26], [1.7, 7.39, 48.47], [-0.34, 7.79, 47.74], [1.7, 7.4, 46.33], [-0.35, 7.79, 45.59], [0.34, 5.82, 44.86], [-0.35, 7.79, 43.39], [0.34, 5.83, 42.66], [1.7, 7.4, 41.93], [0.34, 5.83, 40.46], [1.7, 7.4, 39.73], [-0.35, 7.79, 39.0], [1.7, 7.4, 37.53], [-0.35, 7.79, 36.8], [0.34, 5.83, 36.07], [-0.34, 7.8, 34.58], [0.33, 5.83, 33.94], [1.7, 7.39, 33.13], [0.35, 5.79, 31.8], [1.7, 7.39, 31.02], [-0.31, 7.8, 30.36], [-0.34, 2.29, 49.26], [1.01, 3.85, 48.47], [-1.02, 4.25, 47.74], [1.02, 3.86, 46.33], [-1.03, 4.25, 45.59], [-0.34, 2.29, 44.86], [-1.03, 4.25, 43.39], [-0.35, 2.29, 42.66], [1.02, 3.86, 41.93], [-0.35, 2.29, 40.46], [1.02, 3.86, 39.73], [-1.03, 4.25, 39.0], [1.02, 3.86, 37.53], [-1.03, 4.25, 36.8], [-0.35, 2.29, 36.07], [-1.03, 4.28, 34.61], [-0.34, 2.3, 33.98], [0.93, 3.77, 33.08], [-0.38, 2.33, 31.2], [1.02, 3.96, 30.95], [-0.59, 4.8, 29.79], [3.74, 7.01, 49.26], [0.33, 0.32, 48.47], [7.82, 0.72, 47.74], [0.34, 0.32, 46.33], [7.82, 0.72, 45.59], [3.74, 7.0, 44.86], [7.82, 0.72, 43.39], [3.74, 7.01, 42.66], [0.34, 0.33, 41.93], [3.74, 7.0, 40.46], [0.34, 0.33, 39.73], [7.82, 0.72, 39.0], [0.34, 0.33, 37.53], [7.82, 0.72, 36.8], [3.74, 7.01, 36.07], [7.82, 0.7, 34.58], [3.73, 7.02, 33.89], [0.34, 0.5, 33.04], [3.79, 7.14, 31.69], [0.35, 0.32, 30.88], [7.48, 0.71, 29.94], [6.46, 4.65, 49.26], [-1.71, 6.21, 48.47], [-3.75, 6.61, 47.74], [-1.7, 6.22, 46.33], [-3.75, 6.61, 45.59], [6.46, 4.65, 44.86], [-3.75, 6.61, 43.39], [6.46, 4.65, 42.66], [-1.71, 6.22, 41.93], [6.46, 4.65, 40.46], [-1.71, 6.22, 39.73], [-3.75, 6.61, 39.0], [-1.71, 6.22, 37.53], [-3.75, 6.61, 36.8], [6.46, 4.65, 36.07], [-3.78, 6.64, 34.53], [6.49, 4.64, 33.89], [-1.7, 6.23, 33.14], [6.62, 4.62, 31.58], [-1.58, 6.2, 31.01], [5.51, 6.41, 29.9]], "relaxed_positions_A": [[-4.76, 8.25, 6.74], [2.38, 1.37, 7.39], [0.0, 2.75, 8.48], [2.39, 1.37, 10.36], [0.0, 2.75, 11.37], [0.0, 0.0, 12.34], [0.0, 2.75, 14.28], [0.0, 0.0, 15.26], [2.38, 1.38, 16.23], [0.0, 0.0, 18.17], [2.38, 1.38, 19.15], [0.0, 2.75, 20.12], [2.38, 1.38, 22.06], [0.0, 2.75, 23.04], [0.01, 0.02, 23.99], [0.03, 2.84, 25.94], [0.08, 0.12, 26.94], [2.37, 1.52, 27.78], [-2.38, 4.13, 6.74], [-0.0, 5.5, 7.39], [-2.38, 6.87, 8.48], [0.0, 5.5, 10.36], [-2.38, 6.88, 11.37], [-2.38, 4.13, 12.34], [-2.38, 6.88, 14.28], [-2.38, 4.13, 15.26], [0.0, 5.5, 16.23], [-2.38, 4.13, 18.17], [0.0, 5.5, 19.15], [-2.38, 6.88, 20.12], [0.0, 5.5, 22.06], [-2.38, 6.88, 23.04], [7.12, 4.08, 24.05], [-2.33, 6.83, 25.95], [7.09, 3.95, 27.0], [-0.12, 5.34, 27.86], [0.0, 8.25, 6.74], [7.15, 1.37, 7.39], [4.77, 2.75, 8.48], [7.15, 1.37, 10.36], [4.76, 2.75, 11.37], [4.76, 0.0, 12.34], [4.76, 2.75, 14.28], [4.76, 0.0, 15.26], [7.15, 1.38, 16.23], [4.76, 0.0, 18.17], [7.15, 1.38, 19.15], [4.76, 2.75, 20.12], [7.15, 1.38, 22.06], [4.76, 2.75, 23.04], [4.77, 0.0, 24.08], [4.73, 2.71, 25.98], [-0.05, 8.18, 27.05], [7.15, 1.17, 27.86], [2.38, 4.13, 6.74], [4.76, 5.5, 7.39], [2.38, 6.87, 8.48], [4.77, 5.5, 10.36], [2.38, 6.88, 11.37], [2.38, 4.13, 12.34], [2.38, 6.88, 14.28], [2.38, 4.13, 15.26], [4.76, 5.5, 16.23], [2.38, 4.13, 18.17], [4.76, 5.5, 19.15], [2.38, 6.88, 20.12], [4.76, 5.5, 22.06], [2.38, 6.88, 23.04], [2.41, 4.14, 24.09], [2.37, 6.89, 25.98], [2.47, 4.26, 27.11], [5.0, 5.71, 27.8], [5.78, 1.13, 49.18], [7.14, 2.69, 48.39], [5.1, 3.09, 47.65], [7.14, 2.7, 46.25], [5.1, 3.09, 45.5], [5.78, 1.13, 44.78], [5.1, 3.09, 43.31], [5.78, 1.13, 42.58], [7.14, 2.7, 41.85], [5.78, 1.13, 40.38], [7.14, 2.7, 39.65], [5.1, 3.09, 38.92], [7.14, 2.7, 37.45], [5.1, 3.09, 36.72], [5.78, 1.13, 35.98], [5.09, 3.07, 34.41], [5.76, 1.08, 33.82], [7.3, 2.75, 33.0], [5.9, 1.18, 31.71], [7.07, 2.62, 30.89], [5.03, 3.05, 30.21], [3.06, 3.49, 49.18], [4.42, 5.05, 48.39], [2.38, 5.45, 47.65], [4.42, 5.06, 46.25], [2.37, 5.45, 45.5], [3.06, 3.48, 44.78], [2.38, 5.45, 43.31], [3.06, 3.49, 42.58], [4.42, 5.06, 41.85], [3.06, 3.49, 40.38], [4.42, 5.06, 39.65], [2.38, 5.45, 38.92], [4.42, 5.06, 37.45], [2.38, 5.45, 36.72], [3.06, 3.49, 35.98], [2.38, 5.39, 34.48], [3.01, 3.47, 33.75], [4.42, 5.08, 32.91], [2.91, 3.41, 31.58], [4.37, 4.97, 30.85], [2.42, 5.59, 30.31], [-2.38, 8.2, 49.18], [3.74, 1.51, 48.39], [1.7, 1.91, 47.65], [3.74, 1.52, 46.25], [1.69, 1.91, 45.5], [-2.39, 8.2, 44.78], [1.7, 1.91, 43.31], [-2.39, 8.2, 42.58], [3.74, 1.52, 41.85], [-2.39, 8.2, 40.38], [3.74, 1.52, 39.65], [1.7, 1.91, 38.92], [3.74, 1.52, 37.45], [1.7, 1.91, 36.72], [-2.39, 8.2, 35.98], [1.78, 1.98, 34.55], [-2.47, 8.2, 33.73], [3.67, 1.38, 32.93], [-2.76, 7.97, 31.51], [3.73, 1.5, 30.84], [1.98, 1.56, 29.74], [0.34, 5.84, 49.18], [1.69, 7.41, 48.39], [-0.34, 7.81, 47.65], [1.7, 7.41, 46.25], [-0.35, 7.81, 45.5], [0.34, 5.84, 44.78], [-0.35, 7.81, 43.31], [0.33, 5.84, 42.58], [1.7, 7.42, 41.85], [0.33, 5.84, 40.38], [1.7, 7.42, 39.65], [-0.35, 7.81, 38.92], [1.7, 7.42, 37.45], [-0.35, 7.81, 36.72], [0.33, 5.84, 35.98], [-0.31, 7.82, 34.53], [0.35, 5.84, 33.85], [1.71, 7.37, 33.05], [0.33, 5.8, 31.74], [1.74, 7.44, 30.95], [-0.32, 7.84, 30.38], [-0.34, 2.31, 49.18], [1.01, 3.87, 48.39], [-1.02, 4.27, 47.65], [1.02, 3.88, 46.25], [-1.03, 4.27, 45.5], [-0.34, 2.31, 44.78], [-1.03, 4.27, 43.31], [-0.35, 2.31, 42.58], [1.02, 3.88, 41.85], [-0.35, 2.31, 40.38], [1.02, 3.88, 39.65], [-1.03, 4.27, 38.92], [1.02, 3.88, 37.45], [-1.03, 4.27, 36.72], [-0.35, 2.31, 35.98], [-1.05, 4.31, 34.57], [-0.34, 2.3, 33.86], [0.91, 3.8, 33.02], [-0.31, 2.3, 31.1], [0.97, 4.0, 30.85], [-0.61, 4.82, 29.73], [3.74, 7.02, 49.18], [0.33, 0.34, 48.39], [7.82, 0.73, 47.65], [0.34, 0.34, 46.25], [7.82, 0.73, 45.5], [3.74, 7.02, 44.78], [7.82, 0.74, 43.31], [3.74, 7.02, 42.58], [0.33, 0.34, 41.85], [3.74, 7.02, 40.38], [0.33, 0.34, 39.65], [7.82, 0.74, 38.92], [0.33, 0.34, 37.45], [7.82, 0.74, 36.72], [3.74, 7.02, 35.98], [7.73, 0.74, 34.53], [3.78, 7.09, 33.72], [0.33, 0.44, 33.36], [3.83, 7.37, 31.61], [0.3, 0.26, 30.23], [7.52, 0.73, 29.8], [6.46, 4.67, 49.18], [-1.71, 6.23, 48.39], [-3.75, 6.63, 47.65], [-1.71, 6.23, 46.25], [-3.75, 6.63, 45.5], [6.46, 4.66, 44.78], [-3.75, 6.63, 43.31], [6.46, 4.67, 42.58], [-1.71, 6.24, 41.85], [6.46, 4.66, 40.38], [-1.71, 6.24, 39.65], [-3.75, 6.63, 38.92], [-1.71, 6.24, 37.45], [-3.75, 6.63, 36.72], [6.46, 4.66, 35.98], [-3.76, 6.56, 34.49], [6.49, 4.67, 33.76], [-1.68, 6.27, 33.08], [6.61, 4.66, 31.5], [-1.58, 6.26, 30.96], [5.35, 6.37, 29.71]], "largest_force_eV_per_A": 0.018}, "notes_on_the_results": {"warnings": ["r²SCAN all but closes Mg₂Sn's gap, so its edges are less sure.", "In r²SCAN's narrower gaps the two crystals' bands overlap, so charge that passes between them may make the offsets too small."]}, "run_times": ["structure search with the learned potential PET-MAD and D3 (219 atoms): 394 s on 16 vCPUs (Intel Xeon).", "r²SCAN+rVV10 potentials and edges of a bulk crystal in our DFT code, 2 runs (3 atoms): 3 to 4 s each on 16 vCPUs (AMD EPYC).", "HSE06 band edges of a bulk crystal in our DFT code, 2 runs (3 atoms): 6 to 7 s each on 16 vCPUs (AMD EPYC, Intel Xeon).", "r²SCAN+rVV10 relaxation of a slab in our DFT code, 3 runs (72 to 219 atoms): 39 to 860 s each on 16 vCPUs (AMD EPYC, Intel Xeon).", "r²SCAN+rVV10 single point of a slab in our DFT code (219 atoms): 305 s on 60 vCPUs (Intel Xeon).", "r²SCAN+rVV10 single point of a slab in our DFT code, 2 runs (72 to 147 atoms): 105 to 258 s each on 16 vCPUs (AMD EPYC)."]}